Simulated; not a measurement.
{"material": "Ia-3 Gd₂O₃(110) on F-43m InP(110)", "family": "junctions of semiconductors and insulators", "design": {"substrate": "InP", "film": "Gd2O3", "fit": 1}, "method": "One abrupt interface between two stoichiometric slabs in vacuum, at 0 K, with the film strained to the substrate. Indices are on the axes of each space group's standard setting. Each crystal was relaxed beforehand in r²SCAN+rVV10 in VASP. The learned potential PET-MAD ranked its faces and endings, and with D3 chose the arrangement, and but for magnetic metals and some other magnets set the film's thinning and inner displacements and each slab's far face, which DFT holds as they are. r²SCAN+rVV10 in our DFT code (PAW, 480 eV, dipole correction) relaxed up to 6 Å on each side of the interface, and the same atoms of each slab alone, for up to three pairs of endings. The values are those of the pair with the highest work of separation less the cost of its two cuts, which is the potential's less what the bare slabs gain in DFT. Band edges are those of the unstrained bulk crystals in HSE06, plus any spin–orbit shift from r²SCAN in VASP, lined up by the atoms' potentials in each slab's middle, and followed to the interface along any field there.", "check_against_measurements": {"summary": "The valence offsets were compared with published measurements on 103 pairs, whatever face was measured, and the conduction offsets on 40, many of them derived from measured gaps. They were 0.91 and 0.93 eV off (root mean square). Half of the valence offsets were within 0.38 eV, but 19 missed by over 1 eV, and the worst by 3.9 eV. Sorted afterwards, those with a face that is said to be made neutral by a partly filled plane, or with a warning of a field, did no better than predicting no change, and those with a gap of over 6 eV were about 1.2 eV off. The work and the dipole are unchecked. About a fifth of the library was added after this comparison: most of its magnets, ordered alloys and semimetals, every crystal of over 24 atoms, and those with Pr, Nd or a noble gas.", "properties": {"valence offset": {"bar": "missed, with a mean error in a change of 0.92 eV, against a bar of 0.35 and 1.76 for predicting no change", "least_change_taken_as_resolved": "0.95 eV"}, "conduction offset": {"bar": "missed, with a mean error in a change of 0.70 eV, against a bar of 0.35 and 1.42 for predicting no change", "least_change_taken_as_resolved": "0.95 eV"}}}, "known_limit": "Where our DFT code holds a lanthanide's 4f shell in the core, it uses pslibrary's PAW files with an added f projector. That projector was set by agreement with VASP, so a repeat in VASP isn't wholly independent. Our DFT code often warns that a k-mesh, which is shifted off Γ, lacks the crystal's symmetry. For 107 bulk crystals with that warning, the HSE06 gaps were within 0.1 eV of VASP's. Its effect on the slabs is untested.", "warnings": ["The 4f electrons of Gd are held in the core, as for a trivalent atom, by pslibrary's PAW files with an added f projector that was set by agreement with VASP.", "Only those faces of Gd₂O₃ that have small cells were tried, so it may have one of lower energy.", "Nothing tests how far the two crystals would react in time, or whether this interface could be grown. Other faces, endings or oxygen contents can give very different values."], "substrate": {"formula": "InP", "space_group": "F-43m", "lattice_lengths_A": [5.886, 5.886, 5.886], "face": "(110)", "cells_in_the_ending": 1, "outer_planes_before_relaxing": "InP, InP at 2.1 Å", "on_the_relaxed_bare_face": "each element's outermost atom lies at a depth of 0.0 Å for P and 0.7 Å for In", "hse06_gap_eV": 1.38, "r2scan_rvv10_gap_without_spin_orbit_coupling_eV": 1.06, "spin_orbit_coupling_included": true, "bare_ionisation_energy_eV": 5.62, "bare_electron_affinity_eV": 4.23}, "film": {"formula": "Gd2O3", "space_group": "Ia-3", "lattice_lengths_A": [10.717, 10.717, 10.717], "face": "(110)", "cells_in_the_ending": 1, "outer_planes_before_relaxing": "Gd₃O₃, GdO₃ at 0.4 Å, GdO₃ at 1.9 Å, Gd₃O₂ at 2.2 Å", "on_the_relaxed_bare_face": "each element's outermost atom lies at a depth of 0.0 Å for O and 0.0 Å for Gd", "note": "The lattice lengths are the unstrained crystal's, and the bare levels the strained film's.", "hse06_gap_eV": 5.39, "r2scan_rvv10_gap_without_spin_orbit_coupling_eV": 4.34, "spin_orbit_coupling_included": true, "bare_ionisation_energy_eV": 5.6, "bare_electron_affinity_eV": 0.21}, "fit": "2 cells of Gd₂O₃(110) on 6 of InP(110), with [001] along [1-1-1], in 147.0 Å² and 332 atoms; the film is strained by −4.9% and −4.9% in the plane and +4.3% along its normal", "values": {"valence_offset_eV": -1.89, "conduction_offset_eV": 2.12, "work_of_separation_J_per_m2": 0.77, "shortest_distance_across_A": 2.13, "interface_dipole_eV": -1.9, "alignment": "straddling (type I), with the lower conduction edge in InP and the higher valence edge in InP"}, "standard_errors": {}, "definitions": {"valence_offset_eV": "The film's valence edge less the substrate's.", "conduction_offset_eV": "The film's conduction edge less the substrate's.", "work_of_separation_J_per_m2": "The energy to part the interface into two relaxed slabs, with the film still strained.", "shortest_distance_across_A": "The shortest distance between an atom of the substrate and one of the film.", "interface_dipole_eV": "How far joining raises the film's levels against the substrate's, from where a common vacuum level puts them."}, "search": ["the learned potential PET-MAD, with D3's dispersion, relaxed 64 placings of 2 pairs of endings, and has a work of separation of 0.80 J/m² for this one", "InP ends, before relaxing and in one cell of its face, in InP, InP at 2.1 Å", "Gd₂O₃ ends, before relaxing and in one cell of its face, in Gd₃O₃, GdO₃ at 0.4 Å, GdO₃ at 1.9 Å, Gd₃O₂ at 2.2 Å", "the potential has no spin, and was given Y in place of Gd"], "other_endings": ["in the same DFT with Gd₂O₃ ending in GdO₃, Gd₃O₂ at 0.4 Å, O at 0.6 Å, Gd₃O₃ at 2.1 Å, which ranks 0.05 J/m² behind: valence offset −1.85 eV, conduction offset +2.16 eV, dipole −1.60 eV and work of separation 0.72 J/m², with a bare ionisation energy of 5.87 eV for Gd₂O₃ and O–In nearest across (its joined cell's furthest atom, of O, moved 1.45 Å; less sure, for a rearranged joined cell)"], "bonding": "shortest distance across 2.13 Å (O–In, the film's atom first); contacts within 1.17 times their covalent radii and 0.7 Å of both atoms' shortest: O–In 3.4 per nm² at 2.13–2.38 Å, Gd–P 5.4 per nm² at 2.89–3.31 Å, Gd–In 1.4 per nm² at 3.39–3.60 Å", "structure": {"cell_A": [[8.324, 5.886, 0.0], [-8.324, 11.772, 0.0], [0.0, 0.0, 56.0]], "symbols": "In P In P In P In P In P In P In P In P In P In P In P In P In P In P In P In P In P In P In P In P In P In P In P In P In P In P In P In P In P In P In P In P In P In P In P In P In P In P In P In P In P In P In P In P In P In P In P In P In P In P In P In P In P In P In P In P In P In P In P In P In P In P In P In P In P In P O Gd O O Gd Gd O O Gd O Gd O O O Gd Gd O O O Gd O Gd O O Gd Gd O O Gd O Gd O O O Gd Gd O O O Gd O Gd O O Gd Gd O O Gd O Gd O O O Gd Gd O O O Gd O Gd O O Gd Gd O O Gd O Gd O O O Gd Gd O O O Gd O Gd O O Gd Gd O O Gd O Gd O O O Gd Gd O O O Gd O Gd O O Gd Gd O O Gd O Gd O O O Gd Gd O O O Gd O Gd O O Gd Gd O O Gd O Gd O O O Gd Gd O O O Gd O Gd O O Gd Gd O O Gd O Gd O O O Gd Gd O O O Gd O Gd O O Gd Gd O O Gd O Gd O O O Gd Gd O O O Gd O Gd O O Gd Gd O O Gd O Gd O O O Gd Gd O O O Gd", "substrate_atoms": 132, "positions_from_the_learned_potential_A": [[4.16, 11.35, 8.02], [-2.08, 10.12, 7.36], [-2.08, 8.82, 9.58], [-4.16, 7.35, 9.68], [4.16, 11.75, 11.78], [-2.08, 10.27, 11.72], [-2.08, 8.83, 13.82], [-4.16, 7.36, 13.82], [-4.16, 5.89, 15.9], [-2.08, 10.3, 15.9], [-2.08, 8.83, 17.98], [-4.16, 7.36, 17.98], [-4.16, 5.89, 20.07], [-2.08, 10.3, 20.07], [-2.08, 8.83, 22.15], [-4.16, 7.36, 22.15], [4.21, 11.63, 24.06], [-2.11, 10.38, 24.15], [-2.1, 8.99, 26.25], [-4.12, 7.48, 25.9], [4.07, 11.59, 27.52], [-2.2, 10.14, 28.45], [-4.16, 11.35, 8.02], [-2.08, 16.01, 7.36], [-2.08, 14.7, 9.58], [-4.16, 13.24, 9.68], [-4.16, 11.75, 11.78], [-2.08, 16.15, 11.72], [-2.08, 14.72, 13.82], [-4.16, 13.24, 13.82], [-4.16, 11.77, 15.9], [-2.08, 16.19, 15.9], [-2.08, 14.72, 17.98], [-4.16, 13.24, 17.98], [-4.16, 11.77, 20.07], [-2.08, 16.19, 20.07], [-2.08, 14.72, 22.15], [-4.16, 13.24, 22.15], [-4.19, 11.86, 24.29], [-2.1, 16.16, 24.29], [-2.11, 14.78, 26.49], [-4.2, 13.27, 26.45], [-4.43, 11.51, 28.33], [-1.98, 15.98, 28.77], [-0.0, 17.24, 8.02], [2.08, 4.23, 7.36], [2.08, 2.93, 9.58], [0.0, 1.47, 9.68], [0.0, 17.64, 11.78], [2.08, 4.38, 11.72], [2.08, 2.94, 13.82], [0.0, 1.47, 13.82], [0.0, 0.0, 15.9], [2.08, 4.41, 15.9], [2.08, 2.94, 17.98], [0.0, 1.47, 17.98], [0.0, 0.0, 20.07], [2.08, 4.41, 20.07], [2.08, 2.94, 22.15], [0.0, 1.47, 22.15], [8.28, 5.91, 24.25], [2.09, 4.41, 24.24], [2.07, 2.99, 26.37], [0.06, 1.4, 26.44], [0.21, 17.2, 28.23], [2.03, 4.56, 28.41], [-0.0, 5.47, 8.02], [2.08, 10.12, 7.36], [2.08, 8.82, 9.58], [0.0, 7.35, 9.68], [0.0, 5.87, 11.78], [2.08, 10.27, 11.72], [2.08, 8.83, 13.82], [-0.0, 7.36, 13.82], [0.0, 5.89, 15.9], [2.08, 10.3, 15.9], [2.08, 8.83, 17.98], [-0.0, 7.36, 17.98], [0.0, 5.89, 20.07], [2.08, 10.3, 20.07], [2.08, 8.83, 22.15], [-0.0, 7.36, 22.15], [0.02, 5.87, 24.17], [2.08, 10.25, 24.27], [2.2, 8.81, 26.42], [-0.0, 7.52, 26.17], [-0.11, 5.63, 27.74], [2.15, 10.35, 28.48], [-0.0, 11.35, 8.02], [-6.24, 10.12, 7.36], [2.08, 14.7, 9.58], [0.0, 13.24, 9.68], [0.0, 11.75, 11.78], [-6.24, 10.27, 11.72], [2.08, 14.72, 13.82], [0.0, 13.24, 13.82], [0.0, 11.77, 15.9], [-6.24, 10.3, 15.9], [2.08, 14.72, 17.98], [0.0, 13.24, 17.98], [0.0, 11.77, 20.07], [-6.24, 10.3, 20.07], [2.08, 14.72, 22.15], [0.0, 13.24, 22.15], [-0.0, 11.78, 24.25], [-6.27, 10.37, 24.14], [1.99, 14.58, 26.01], [-0.1, 13.19, 26.38], [-0.09, 11.53, 28.4], [-6.19, 9.78, 28.21], [4.16, 5.47, 8.02], [-2.08, 4.23, 7.36], [6.25, 8.82, 9.58], [4.16, 7.35, 9.68], [4.16, 5.87, 11.78], [-2.08, 4.38, 11.72], [6.24, 8.83, 13.82], [4.16, 7.36, 13.82], [4.16, 5.89, 15.9], [-2.08, 4.41, 15.9], [6.24, 8.83, 17.98], [4.16, 7.36, 17.98], [4.16, 5.89, 20.07], [-2.08, 4.41, 20.07], [6.24, 8.83, 22.15], [4.16, 7.36, 22.15], [4.17, 5.91, 24.32], [-2.03, 4.32, 24.25], [6.25, 8.68, 26.33], [4.19, 7.23, 26.58], [4.4, 5.91, 28.97], [-2.2, 4.46, 28.24], [0.1, 9.78, 48.64], [-1.87, 14.59, 48.5], [-2.1, 12.44, 48.58], [-5.82, 10.1, 48.46], [0.13, 11.9, 48.3], [-4.1, 8.93, 48.22], [-2.22, 7.89, 48.45], [2.3, 2.65, 48.08], [2.08, 9.21, 48.07], [0.1, 14.14, 48.02], [-1.05, 9.09, 46.89], [-5.07, 8.01, 46.58], [-2.77, 14.42, 46.56], [-3.14, 9.95, 46.61], [-2.71, 12.11, 46.47], [1.38, 6.23, 46.52], [-4.86, 12.44, 46.28], [-0.58, 11.29, 46.32], [0.93, 8.36, 46.32], [3.33, 2.91, 46.17], [0.14, 5.36, 44.84], [-3.87, 8.85, 44.76], [-1.65, 8.28, 44.77], [1.91, 11.17, 44.56], [2.18, 8.98, 44.5], [-1.95, 14.87, 44.5], [-5.84, 9.74, 44.45], [-2.26, 12.63, 44.28], [-0.04, 12.06, 44.25], [4.28, 3.8, 44.17], [1.05, 6.21, 42.85], [-4.86, 12.56, 42.74], [-3.36, 9.58, 42.71], [0.96, 8.47, 42.69], [-1.22, 8.77, 42.58], [3.02, 2.93, 42.58], [-0.78, 10.93, 42.47], [-1.16, 6.49, 42.45], [1.15, 12.9, 42.42], [-2.89, 11.76, 42.31], [-4.09, 6.78, 40.93], [-6.06, 11.73, 40.87], [2.05, 6.5, 40.82], [-1.86, 12.92, 40.68], [-4.05, 8.98, 40.6], [0.11, 11.92, 40.6], [2.09, 10.93, 40.52], [-1.82, 8.52, 40.38], [-2.03, 6.23, 40.33], [-4.0, 11.18, 40.28], [3.11, 3.26, 38.9], [-0.92, 10.95, 38.79], [1.39, 8.53, 38.76], [1.01, 12.92, 38.74], [1.45, 6.25, 38.62], [-2.79, 12.08, 38.63], [-0.73, 6.55, 38.51], [-4.74, 8.38, 38.49], [-3.23, 14.23, 38.47], [-0.81, 8.81, 38.35], [-4.04, 11.24, 36.97], [0.27, 11.79, 36.92], [2.51, 2.4, 36.88], [-2.24, 8.23, 36.73], [-1.97, 14.87, 36.65], [2.2, 8.98, 36.65], [-1.69, 12.68, 36.58], [1.89, 6.73, 36.42], [-4.2, 9.11, 36.38], [0.11, 9.66, 36.33], [-3.12, 12.07, 34.97], [-0.69, 6.69, 34.88], [0.8, 12.6, 34.86], [-3.24, 14.36, 34.9], [2.94, 2.85, 34.68], [-1.18, 8.84, 34.71], [-4.99, 7.98, 34.61], [-5.33, 12.35, 34.49], [-3.04, 9.93, 34.6], [1.27, 5.83, 34.48], [-0.09, 9.83, 33.01], [-1.94, 14.75, 33.14], [-2.02, 12.48, 33.07], [-6.06, 9.99, 32.74], [0.13, 12.01, 32.79], [-4.07, 8.93, 32.74], [-2.08, 7.97, 32.68], [2.34, 2.6, 32.42], [2.01, 9.11, 32.52], [0.12, 14.22, 32.43], [-1.16, 9.23, 31.14], [-5.2, 7.87, 31.1], [-3.08, 14.42, 31.35], [-3.08, 10.35, 31.48], [-2.6, 12.31, 30.92], [1.34, 6.15, 30.98], [-4.76, 12.56, 30.2], [-0.43, 11.7, 30.57], [0.66, 8.12, 30.78], [3.36, 3.0, 30.57], [0.1, 0.95, 48.64], [-1.87, 5.76, 48.5], [-2.1, 3.61, 48.58], [2.51, 7.16, 48.46], [0.13, 3.07, 48.3], [4.22, 5.99, 48.22], [6.1, 4.95, 48.45], [2.3, 11.48, 48.08], [-6.24, 12.16, 48.07], [0.1, 5.32, 48.02], [7.27, 6.15, 46.89], [3.25, 5.06, 46.58], [-2.77, 5.59, 46.56], [5.19, 7.01, 46.61], [5.61, 9.17, 46.47], [1.38, 15.06, 46.52], [3.46, 9.49, 46.28], [-0.58, 2.46, 46.32], [-7.39, 11.31, 46.32], [3.33, 11.74, 46.17], [0.14, 14.19, 44.84], [4.45, 5.91, 44.76], [6.68, 5.34, 44.77], [1.91, 2.34, 44.56], [-6.14, 11.92, 44.5], [-1.95, 6.04, 44.5], [2.49, 6.8, 44.45], [-2.26, 3.8, 44.28], [-0.04, 3.23, 44.25], [-4.05, 6.74, 44.17], [1.05, 15.04, 42.85], [3.46, 9.62, 42.74], [4.97, 6.64, 42.71], [-7.37, 11.41, 42.69], [7.1, 5.83, 42.58], [3.02, 11.76, 42.58], [-0.78, 2.1, 42.47], [-1.16, 15.32, 42.45], [1.15, 4.08, 42.42], [5.44, 8.82, 42.31], [4.23, 3.84, 40.93], [2.26, 8.79, 40.87], [-6.28, 9.45, 40.82], [-1.86, 4.09, 40.68], [4.28, 6.04, 40.6], [0.11, 3.1, 40.6], [2.09, 2.1, 40.52], [6.51, 5.57, 40.38], [-2.03, 15.06, 40.33], [4.32, 8.24, 40.28], [3.11, 12.09, 38.9], [-0.92, 2.12, 38.79], [-6.93, 11.47, 38.76], [1.01, 4.09, 38.74], [1.45, 15.08, 38.62], [5.54, 9.14, 38.63], [-0.73, 15.38, 38.51], [3.59, 5.44, 38.49], [-3.23, 5.4, 38.47], [7.51, 5.87, 38.35], [4.29, 8.3, 36.97], [0.27, 2.96, 36.92], [2.51, 11.23, 36.88], [6.08, 5.29, 36.73], [-1.97, 6.04, 36.65], [-6.13, 11.92, 36.65], [-1.69, 3.85, 36.58], [-6.43, 9.67, 36.42], [4.12, 6.17, 36.38], [0.11, 0.83, 36.33], [5.17, 9.16, 34.99], [-0.7, 15.55, 34.91], [0.83, 3.69, 34.86], [-3.24, 5.53, 34.84], [2.92, 11.72, 34.74], [7.17, 5.9, 34.73], [3.4, 5.02, 34.53], [2.95, 9.4, 34.59], [5.29, 7.03, 34.56], [1.27, 14.75, 34.45], [0.17, 0.79, 33.07], [-1.9, 5.84, 33.06], [-2.06, 3.52, 33.05], [2.25, 6.96, 32.84], [0.11, 3.02, 32.79], [4.29, 6.12, 32.73], [6.23, 5.13, 32.74], [2.27, 11.41, 32.63], [-6.14, 12.1, 32.3], [0.17, 5.22, 32.46], [7.29, 6.21, 31.15], [3.32, 5.17, 30.94], [-2.84, 5.57, 31.13], [5.24, 7.0, 30.62], [5.7, 9.21, 30.86], [1.4, 15.0, 30.91], [3.6, 9.41, 31.19], [-0.58, 2.41, 30.84], [-7.46, 11.27, 30.54], [3.42, 11.61, 30.83]], "relaxed_positions_A": [[4.16, 11.35, 8.02], [-2.08, 10.12, 7.36], [-2.08, 8.82, 9.58], [-4.16, 7.35, 9.68], [4.16, 11.75, 11.78], [-2.08, 10.27, 11.72], [-2.08, 8.83, 13.82], [-4.16, 7.36, 13.82], [-4.16, 5.89, 15.9], [-2.08, 10.3, 15.9], [-2.08, 8.83, 17.98], [-4.16, 7.36, 17.98], [-4.16, 5.89, 20.07], [-2.08, 10.3, 20.07], [-2.08, 8.83, 22.15], [-4.16, 7.36, 22.15], [4.22, 11.63, 24.05], [-2.11, 10.38, 24.15], [-2.1, 8.99, 26.25], [-4.12, 7.49, 25.89], [4.09, 11.57, 27.49], [-2.2, 10.15, 28.46], [-4.16, 11.35, 8.02], [-2.08, 16.01, 7.36], [-2.08, 14.7, 9.58], [-4.16, 13.24, 9.68], [-4.16, 11.75, 11.78], [-2.08, 16.15, 11.72], [-2.08, 14.72, 13.82], [-4.16, 13.24, 13.82], [-4.16, 11.77, 15.9], [-2.08, 16.19, 15.9], [-2.08, 14.72, 17.98], [-4.16, 13.24, 17.98], [-4.16, 11.77, 20.07], [-2.08, 16.19, 20.07], [-2.08, 14.72, 22.15], [-4.16, 13.24, 22.15], [-4.18, 11.86, 24.29], [-2.09, 16.16, 24.29], [-2.1, 14.79, 26.48], [-4.19, 13.27, 26.45], [-4.43, 11.51, 28.33], [-1.95, 15.97, 28.76], [-0.0, 17.24, 8.02], [2.08, 4.23, 7.36], [2.08, 2.93, 9.58], [0.0, 1.47, 9.68], [0.0, 17.64, 11.78], [2.08, 4.38, 11.72], [2.08, 2.94, 13.82], [0.0, 1.47, 13.82], [0.0, 0.0, 15.9], [2.08, 4.41, 15.9], [2.08, 2.94, 17.98], [0.0, 1.47, 17.98], [0.0, 0.0, 20.07], [2.08, 4.41, 20.07], [2.08, 2.94, 22.15], [0.0, 1.47, 22.15], [8.29, 5.92, 24.26], [2.1, 4.41, 24.23], [2.07, 2.99, 26.36], [0.07, 1.4, 26.46], [0.26, 17.16, 28.23], [2.04, 4.56, 28.4], [-0.0, 5.47, 8.02], [2.08, 10.12, 7.36], [2.08, 8.82, 9.58], [0.0, 7.35, 9.68], [0.0, 5.87, 11.78], [2.08, 10.27, 11.72], [2.08, 8.83, 13.82], [0.0, 7.36, 13.82], [0.0, 5.89, 15.9], [2.08, 10.3, 15.9], [2.08, 8.83, 17.98], [0.0, 7.36, 17.98], [0.0, 5.89, 20.07], [2.08, 10.3, 20.07], [2.08, 8.83, 22.15], [0.0, 7.36, 22.15], [0.02, 5.87, 24.17], [2.09, 10.26, 24.25], [2.22, 8.8, 26.38], [0.0, 7.54, 26.14], [-0.08, 5.65, 27.71], [2.17, 10.3, 28.46], [-0.0, 11.35, 8.02], [-6.24, 10.12, 7.36], [2.08, 14.7, 9.58], [0.0, 13.24, 9.68], [0.0, 11.75, 11.78], [-6.24, 10.27, 11.72], [2.08, 14.72, 13.82], [0.0, 13.24, 13.82], [0.0, 11.77, 15.9], [-6.24, 10.3, 15.9], [2.08, 14.72, 17.98], [0.0, 13.24, 17.98], [0.0, 11.77, 20.07], [-6.24, 10.3, 20.07], [2.08, 14.72, 22.15], [0.0, 13.24, 22.15], [-0.0, 11.78, 24.25], [-6.26, 10.37, 24.14], [1.99, 14.58, 26.0], [-0.09, 13.18, 26.39], [-0.06, 11.5, 28.4], [-6.14, 9.73, 28.21], [4.16, 5.47, 8.02], [-2.08, 4.23, 7.36], [6.25, 8.82, 9.58], [4.16, 7.35, 9.68], [4.16, 5.87, 11.78], [-2.08, 4.38, 11.72], [6.24, 8.83, 13.82], [4.16, 7.36, 13.82], [4.16, 5.89, 15.9], [-2.08, 4.41, 15.9], [6.24, 8.83, 17.98], [4.16, 7.36, 17.98], [4.16, 5.89, 20.07], [-2.08, 4.41, 20.07], [6.24, 8.83, 22.15], [4.16, 7.36, 22.15], [4.18, 5.91, 24.32], [-2.01, 4.32, 24.25], [6.26, 8.67, 26.33], [4.21, 7.21, 26.57], [4.39, 5.88, 28.98], [-2.18, 4.46, 28.23], [0.09, 9.76, 48.8], [-1.88, 14.58, 48.66], [-2.11, 12.42, 48.74], [-5.82, 10.09, 48.62], [0.12, 11.88, 48.46], [-4.11, 8.92, 48.39], [-2.23, 7.88, 48.61], [2.29, 2.64, 48.24], [2.07, 9.2, 48.23], [0.09, 14.13, 48.18], [-1.06, 9.08, 47.05], [-5.08, 7.99, 46.74], [-2.78, 14.41, 46.72], [-3.15, 9.94, 46.77], [-2.72, 12.1, 46.63], [1.37, 6.22, 46.68], [-4.87, 12.42, 46.45], [-0.59, 11.28, 46.48], [0.93, 8.35, 46.49], [3.32, 2.9, 46.33], [0.13, 5.35, 45.01], [-3.88, 8.84, 44.92], [-1.66, 8.27, 44.93], [1.9, 11.16, 44.72], [2.17, 8.97, 44.66], [-1.96, 14.86, 44.66], [-5.85, 9.73, 44.61], [-2.27, 12.62, 44.44], [-0.05, 12.05, 44.41], [4.27, 3.79, 44.33], [1.04, 6.2, 43.01], [-4.87, 12.55, 42.9], [-3.36, 9.57, 42.87], [0.95, 8.46, 42.85], [-1.23, 8.76, 42.74], [3.01, 2.92, 42.74], [-0.79, 10.91, 42.63], [-1.17, 6.48, 42.61], [1.14, 12.89, 42.58], [-2.89, 11.75, 42.47], [-4.1, 6.77, 41.09], [-6.07, 11.72, 41.03], [2.04, 6.49, 40.98], [-1.87, 12.91, 40.85], [-4.06, 8.97, 40.76], [0.1, 11.91, 40.76], [2.08, 10.92, 40.68], [-1.83, 8.51, 40.54], [-2.04, 6.22, 40.49], [-4.01, 11.17, 40.44], [3.11, 3.25, 39.06], [-0.93, 10.93, 38.95], [1.38, 8.52, 38.92], [1.0, 12.91, 38.9], [1.44, 6.24, 38.79], [-2.8, 12.07, 38.79], [-0.74, 6.54, 38.68], [-4.75, 8.37, 38.66], [-3.24, 14.22, 38.63], [-0.82, 8.8, 38.51], [-4.05, 11.23, 37.13], [0.26, 11.78, 37.08], [2.5, 2.39, 37.04], [-2.25, 8.22, 36.89], [-1.97, 14.86, 36.81], [2.19, 8.97, 36.81], [-1.7, 12.67, 36.74], [1.88, 6.72, 36.58], [-4.21, 9.1, 36.54], [0.1, 9.65, 36.49], [-3.12, 12.05, 35.08], [-0.72, 6.68, 34.98], [0.75, 12.6, 34.96], [-3.26, 14.34, 35.03], [2.92, 2.83, 34.79], [-1.17, 8.83, 34.81], [-5.0, 7.98, 34.73], [-5.34, 12.3, 34.6], [-3.06, 9.9, 34.7], [1.26, 5.83, 34.58], [-0.11, 9.83, 33.06], [-2.0, 14.77, 33.23], [-2.07, 12.47, 33.11], [-6.1, 9.96, 32.78], [0.12, 12.03, 32.85], [-4.09, 8.91, 32.82], [-2.07, 7.97, 32.74], [2.36, 2.61, 32.51], [1.99, 9.1, 32.59], [0.06, 14.25, 32.52], [-1.19, 9.22, 31.16], [-5.21, 7.87, 31.12], [-3.09, 14.46, 31.36], [-3.13, 10.39, 31.54], [-2.58, 12.36, 30.9], [1.3, 6.14, 31.0], [-4.75, 12.57, 30.16], [-0.36, 11.75, 30.57], [0.68, 8.16, 30.81], [3.31, 3.03, 30.59], [0.09, 0.93, 48.8], [-1.88, 5.75, 48.66], [-2.11, 3.6, 48.74], [2.5, 7.15, 48.62], [0.12, 3.05, 48.46], [4.21, 5.98, 48.39], [6.09, 4.94, 48.61], [2.29, 11.47, 48.24], [-6.25, 12.14, 48.23], [0.09, 5.3, 48.18], [7.27, 6.14, 47.05], [3.24, 5.05, 46.74], [-2.78, 5.58, 46.72], [5.18, 7.0, 46.77], [5.6, 9.16, 46.63], [1.37, 15.05, 46.68], [3.45, 9.48, 46.45], [-0.59, 2.45, 46.48], [-7.4, 11.29, 46.49], [3.32, 11.73, 46.33], [0.13, 14.18, 45.01], [4.44, 5.9, 44.92], [6.67, 5.33, 44.93], [1.9, 2.33, 44.72], [-6.15, 11.91, 44.66], [-1.96, 6.03, 44.66], [2.48, 6.79, 44.61], [-2.27, 3.79, 44.44], [-0.05, 3.22, 44.41], [-4.06, 6.73, 44.33], [1.04, 15.03, 43.01], [3.45, 9.61, 42.9], [4.96, 6.63, 42.87], [-7.38, 11.4, 42.85], [7.09, 5.81, 42.74], [3.01, 11.75, 42.74], [-0.79, 2.09, 42.63], [-1.17, 15.31, 42.61], [1.14, 4.06, 42.58], [5.43, 8.8, 42.47], [4.22, 3.83, 41.09], [2.25, 8.78, 41.03], [-6.28, 9.43, 40.98], [-1.87, 4.08, 40.85], [4.27, 6.03, 40.76], [0.1, 3.08, 40.76], [2.08, 2.09, 40.68], [6.5, 5.56, 40.54], [-2.04, 15.05, 40.49], [4.31, 8.23, 40.44], [3.11, 12.08, 39.06], [-0.93, 2.11, 38.95], [-6.94, 11.46, 38.92], [1.0, 4.08, 38.9], [1.44, 15.07, 38.79], [5.53, 9.13, 38.79], [-0.74, 15.37, 38.68], [3.58, 5.42, 38.66], [-3.24, 5.39, 38.63], [7.5, 5.86, 38.51], [4.28, 8.29, 37.13], [0.26, 2.95, 37.08], [2.5, 11.22, 37.04], [6.07, 5.28, 36.89], [-1.97, 6.03, 36.81], [-6.14, 11.91, 36.81], [-1.7, 3.84, 36.74], [-6.44, 9.66, 36.58], [4.11, 6.16, 36.54], [0.1, 0.82, 36.49], [5.17, 9.15, 35.11], [-0.74, 15.55, 35.03], [0.79, 3.67, 34.98], [-3.24, 5.53, 34.95], [2.9, 11.71, 34.85], [7.19, 5.91, 34.83], [3.41, 5.02, 34.61], [2.93, 9.35, 34.7], [5.28, 7.01, 34.7], [1.26, 14.77, 34.54], [0.22, 0.73, 33.11], [-1.92, 5.82, 33.14], [-2.1, 3.46, 33.1], [2.19, 6.94, 32.89], [0.11, 2.98, 32.87], [4.29, 6.19, 32.79], [6.23, 5.16, 32.81], [2.29, 11.42, 32.7], [-6.07, 12.07, 32.31], [0.14, 5.2, 32.54], [7.31, 6.17, 31.16], [3.32, 5.22, 30.97], [-2.84, 5.59, 31.15], [5.27, 6.99, 30.58], [5.74, 9.2, 30.85], [1.35, 14.95, 30.92], [3.6, 9.38, 31.22], [-0.52, 2.39, 30.87], [-7.4, 11.26, 30.52], [3.4, 11.6, 30.82]], "largest_force_eV_per_A": 0.048}, "notes_on_the_results": {"warnings": ["In the slab of Gd₂O₃, the elements' potentials have shifted from the bulk's by amounts that differ by 0.39 eV, and their mean places its edges."]}, "run_times": ["structure search with the learned potential PET-MAD and D3 (332 atoms): 1,425 s on 16 vCPUs (AMD EPYC).", "r²SCAN+rVV10 potentials and edges of a bulk crystal in our DFT code (2 atoms): 13 s on 16 vCPUs (Intel Xeon).", "HSE06 band edges of a bulk crystal in our DFT code (2 atoms): 19 s on 16 vCPUs (Intel Xeon).", "r²SCAN+rVV10 potentials and edges of a bulk crystal in our DFT code (40 atoms): 15 s on 16 vCPUs (AMD EPYC).", "HSE06 band edges of a bulk crystal in our DFT code (40 atoms): 206 s on 60 vCPUs (AMD EPYC).", "r²SCAN+rVV10 relaxation of a slab in our DFT code, 2 runs (332 atoms): 10,099 to 12,412 s each on 60 vCPUs (Intel Xeon).", "r²SCAN+rVV10 single point of a slab in our DFT code, 2 runs (332 atoms): 3,133 to 3,861 s each on 60 vCPUs (Intel Xeon).", "r²SCAN+rVV10 relaxation of a slab in our DFT code (132 atoms): 169 s on 16 vCPUs (AMD EPYC).", "r²SCAN+rVV10 single point of a slab in our DFT code (132 atoms): 108 s on 16 vCPUs (AMD EPYC).", "r²SCAN+rVV10 relaxation of a slab in our DFT code, 2 runs (200 atoms): 1,917 to 2,277 s each on 16 vCPUs (AMD EPYC).", "r²SCAN+rVV10 single point of a slab in our DFT code, 2 runs (200 atoms): 680 to 739 s each on 16 vCPUs (AMD EPYC)."]}